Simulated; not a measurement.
{"material": "P4₃2₁2 SiO₂(101) on Pnma CaSnO₃(001)", "family": "junctions of semiconductors and insulators", "design": {"substrate": "CaSnO3", "film": "SiO2 P4_32_12", "fit": 1}, "method": "One abrupt interface between two stoichiometric slabs in vacuum, at 0 K, with the film strained to the substrate. Indices are on the axes of each space group's standard setting. Each crystal was relaxed beforehand in r²SCAN+rVV10 in VASP. The learned potential PET-MAD ranked its faces and endings, and with D3 chose the arrangement, and but for magnetic metals and some other magnets set the film's thinning and inner displacements and each slab's far face, which DFT holds as they are. r²SCAN+rVV10 in our DFT code (PAW, 480 eV, dipole correction) relaxed up to 6 Å on each side of the interface, and the same atoms of each slab alone, for up to three pairs of endings. The values are those of the pair with the highest work of separation less the cost of its two cuts, which is the potential's less what the bare slabs gain in DFT. That pair's bare film is then compared, by its shape, with a table, made once beforehand, of the substrates that this library's calculations relaxed for the same cut of its face. Here the most like of them lies clearly above the lowest in a cell that tiles this one, of those with no more paired anions. So the film is also started from that lowest slab, strained to fit, and relaxed and run in the same way as the search's. It ends 0.47 J/m² lower, so the work of separation, the film's bare levels and the dipole are that film's. The field that carries the film's band edges to the interface in the joined cell is still fitted with the search's own film. Band edges are those of the unstrained bulk crystals in HSE06, plus any spin–orbit shift, lined up by the atoms' potentials in each slab's middle, and followed to the interface along any field there. The spin–orbit shifts of CaSnO₃ are from r²SCAN in VASP.", "check_against_measurements": {"summary": "The valence offsets were compared with published measurements on 103 pairs, whatever face was measured, and the conduction offsets on 40, many of them derived from measured gaps. They were 0.91 and 0.93 eV off (root mean square). Half of the valence offsets were within 0.38 eV, but 19 missed by over 1 eV, and the worst by 3.9 eV. Sorted afterwards, those with a face that is said to be made neutral by a partly filled plane, or with a warning of a field, did no better than predicting no change, and those with a gap of over 6 eV were about 1.2 eV off. The work and the dipole are unchecked. About a fifth of the library was added after this comparison: most of its magnets, ordered alloys and semimetals, every crystal of over 24 atoms, and those with Pr, Nd or a noble gas.", "properties": {"valence offset": {"bar": "missed, with a mean error in a change of 0.92 eV, against a bar of 0.35 and 1.76 for predicting no change", "least_change_taken_as_resolved": "0.95 eV"}, "conduction offset": {"bar": "missed, with a mean error in a change of 0.70 eV, against a bar of 0.35 and 1.42 for predicting no change", "least_change_taken_as_resolved": "0.95 eV"}}}, "warnings": ["Only those faces of SiO₂ that have small cells were tried, so it may have one of lower energy.", "This form of SiO₂ is keatite, and not cristobalite.", "Nothing tests how far the two crystals would react in time, or whether this interface could be grown. Other faces, endings or oxygen contents can give very different values."], "caution": "Some of these results are doubtful; see the notes after them.", "substrate": {"formula": "CaSnO3", "space_group": "Pnma", "lattice_lengths_A": [5.683, 7.885, 5.51], "face": "(001)", "cells_in_the_ending": 1, "outer_planes_before_relaxing": "O₂, O at 0.5 Å, Ca₂Sn₂ at 1.1 Å, O at 1.7 Å", "on_the_relaxed_bare_face": "each element's outermost atom lies at a depth of 0.0 Å for O, 0.5 Å for Ca and 0.9 Å for Sn", "hse06_gap_eV": 4.21, "r2scan_rvv10_gap_without_spin_orbit_coupling_eV": 3.25, "spin_orbit_coupling_included": true, "bare_ionisation_energy_eV": 7.59, "bare_electron_affinity_eV": 3.38}, "film": {"formula": "SiO2", "space_group": "P4_32_12", "lattice_lengths_A": [7.518, 7.518, 8.595], "face": "(101)", "cells_in_the_ending": 1, "outer_planes_before_relaxing": "SiO₂, O₂ at 0.5 Å, Si₃O₃ at 0.9 Å, O₂ at 1.7 Å", "on_the_relaxed_bare_face": "each element's outermost atom lies at a depth of 0.0 Å for O and 0.9 Å for Si", "note": "The lattice lengths are the unstrained crystal's, and the bare levels the strained film's.", "hse06_gap_eV": 7.59, "r2scan_rvv10_gap_without_spin_orbit_coupling_eV": 6.26, "spin_orbit_coupling_included": false, "bare_ionisation_energy_eV": 9.15, "bare_electron_affinity_eV": 1.56}, "fit": "1 cell of SiO₂(101) on 2 of CaSnO₃(001), with [010] along [010], in 89.6 Å² and 284 atoms; the film is strained by +4.9% and −0.5% in the plane and −1.7% along its normal", "values": {"valence_offset_eV": -0.37, "conduction_offset_eV": 3.02, "work_of_separation_J_per_m2": 1.81, "shortest_distance_across_A": 1.63, "interface_dipole_eV": 1.2, "alignment": "straddling (type I), with the lower conduction edge in CaSnO₃ and the higher valence edge in CaSnO₃"}, "standard_errors": {}, "definitions": {"valence_offset_eV": "The film's valence edge less the substrate's.", "conduction_offset_eV": "The film's conduction edge less the substrate's.", "work_of_separation_J_per_m2": "The energy to part the interface into two relaxed slabs, with the film still strained.", "shortest_distance_across_A": "The shortest distance between an atom of the substrate and one of the film.", "interface_dipole_eV": "How far joining raises the film's levels against the substrate's, from where a common vacuum level puts them."}, "search": ["the learned potential PET-MAD, with D3's dispersion, relaxed 32 placings, and has a work of separation of 2.27 J/m² for this one, against its own bare slabs", "CaSnO₃ ends, before relaxing and in one cell of its face, in O₂, O at 0.5 Å, Ca₂Sn₂ at 1.1 Å, O at 1.7 Å", "SiO₂ ends, before relaxing and in one cell of its face, in SiO₂, O₂ at 0.5 Å, Si₃O₃ at 0.9 Å, O₂ at 1.7 Å", "SiO₂ is chiral, and the search may have laid it in either hand"], "other_endings": [], "bonding": "shortest distance across 1.63 Å (Si–O, the film's atom first); contacts within 1.17 times their covalent radii and 0.7 Å of both atoms' shortest: Si–O 3.3 per nm² at 1.63–1.80 Å, O–Sn 2.2 per nm² at 2.12–2.29 Å, O–Ca 4.5 per nm² at 2.13–2.73 Å", "structure": {"cell_A": [[0.0, 7.885, 0.0], [-11.366, 0.0, 0.0], [0.0, 0.0, 56.0]], "symbols": "O O O Ca Sn Sn Ca O O O O O O Ca Sn Sn Ca O O O O O O Ca Sn Sn Ca O O O O O O Ca Sn Sn Ca O O O O O O Ca Sn Sn Ca O O O O O O Ca Sn Sn Ca O O O O O O Ca Sn Sn Ca O O O O O O Ca Sn Sn Ca O O O O O O Ca Sn Sn Ca O O O O O O Ca Sn Sn Ca O O O O O O Ca Sn Sn Ca O O O O O O Ca Sn Sn Ca O O O O O O Ca Sn Sn Ca O O O O O O Ca Sn Sn Ca O O O Si O O O O O Si O Si O Si O O O O Si O Si Si O Si O O O O Si O Si O Si O O O O O Si Si O O O O O Si O Si O Si O O O O Si O Si Si O Si O O O O Si O Si O Si O O O O O Si Si O O O O O Si O Si O Si O O O O Si O Si Si O Si O O O O Si O Si O Si O O O O O Si Si O O O O O Si O Si O Si O O O O Si O Si Si O Si O O O O Si O Si O Si O O O O O Si", "substrate_atoms": 140, "positions_from_the_learned_potential_A": [[-3.83, 3.87, 7.57], [-3.83, 0.08, 7.57], [-6.02, 5.91, 7.78], [-2.75, 1.97, 8.32], [-5.54, 7.81, 8.51], [-5.54, 4.02, 8.51], [-2.71, 5.92, 8.05], [-0.37, 1.97, 8.58], [-1.68, 4.3, 9.5], [-1.68, 7.53, 9.5], [-4.67, 4.28, 10.31], [-4.67, 7.54, 10.31], [-3.12, 1.97, 10.59], [-0.35, 5.91, 11.2], [-2.85, 7.88, 11.18], [-2.85, 3.94, 11.18], [-5.42, 1.97, 11.28], [-2.63, 5.91, 11.76], [-1.18, 3.5, 12.31], [-1.18, 0.44, 12.31], [-3.98, 3.52, 12.88], [-3.98, 0.43, 12.88], [-5.47, 5.91, 13.39], [-2.54, 1.97, 13.89], [-5.68, 0.0, 13.96], [-5.68, 3.94, 13.96], [-3.15, 5.91, 14.04], [-0.22, 1.97, 14.53], [-1.7, 4.37, 15.05], [-1.7, 7.46, 15.05], [-4.54, 4.37, 15.63], [-4.54, 7.46, 15.63], [-3.06, 1.97, 16.15], [-0.31, 5.91, 16.64], [-2.84, 0.0, 16.72], [-2.84, 3.94, 16.72], [-5.38, 1.97, 16.8], [-2.62, 5.91, 17.29], [-1.14, 3.52, 17.8], [-1.14, 0.43, 17.8], [-3.98, 3.52, 18.39], [-3.98, 0.43, 18.39], [-5.47, 5.91, 18.9], [-2.54, 1.97, 19.4], [-5.68, 0.0, 19.47], [-5.68, 3.94, 19.47], [-3.15, 5.91, 19.55], [-0.22, 1.97, 20.04], [-1.7, 4.37, 20.56], [-1.7, 7.46, 20.56], [-4.5, 4.35, 21.13], [-4.5, 7.44, 21.15], [-3.04, 1.95, 21.67], [-0.31, 5.92, 22.11], [-2.85, 7.88, 22.29], [-2.81, 3.93, 22.24], [-5.36, 2.04, 22.28], [-2.57, 5.9, 22.87], [-0.94, 3.63, 23.05], [-1.01, 0.3, 23.14], [-3.91, 3.43, 23.89], [-3.79, 0.42, 24.16], [-5.16, 5.92, 24.43], [-2.78, 2.28, 25.59], [-5.7, 7.88, 24.83], [-5.64, 3.94, 24.89], [-2.96, 5.87, 25.2], [-0.16, 1.96, 25.42], [-1.66, 4.23, 25.89], [-1.5, 7.63, 26.23], [-9.51, 3.87, 7.57], [-9.51, 0.08, 7.57], [-0.34, 5.91, 7.78], [-8.43, 1.97, 8.32], [-11.22, 7.81, 8.51], [-11.22, 4.02, 8.51], [-8.4, 5.92, 8.05], [-6.05, 1.97, 8.58], [-7.37, 4.3, 9.5], [-7.36, 7.53, 9.5], [-10.36, 4.28, 10.31], [-10.36, 7.54, 10.31], [-8.8, 1.97, 10.59], [-6.03, 5.91, 11.2], [-8.54, 7.88, 11.18], [-8.54, 3.94, 11.18], [-11.1, 1.97, 11.28], [-8.31, 5.91, 11.76], [-6.86, 3.5, 12.31], [-6.86, 0.44, 12.31], [-9.67, 3.52, 12.88], [-9.67, 0.43, 12.88], [-11.15, 5.91, 13.39], [-8.22, 1.97, 13.89], [0.0, 0.0, 13.96], [0.0, 3.94, 13.96], [-8.83, 5.91, 14.04], [-5.9, 1.97, 14.53], [-7.38, 4.37, 15.05], [-7.38, 7.46, 15.05], [-10.22, 4.37, 15.63], [-10.22, 7.46, 15.63], [-8.74, 1.97, 16.15], [-5.99, 5.91, 16.64], [-8.52, 0.0, 16.72], [-8.52, 3.94, 16.72], [-11.06, 1.97, 16.8], [-8.31, 5.91, 17.29], [-6.82, 3.52, 17.8], [-6.82, 0.43, 17.8], [-9.67, 3.52, 18.39], [-9.67, 0.43, 18.39], [-11.15, 5.91, 18.9], [-8.22, 1.97, 19.4], [0.0, 0.0, 19.47], [0.0, 3.94, 19.47], [-8.83, 5.91, 19.55], [-5.9, 1.97, 20.04], [-7.38, 4.37, 20.56], [-7.38, 7.46, 20.56], [-10.19, 4.35, 21.16], [-10.2, 7.52, 21.17], [-8.74, 1.98, 21.72], [-5.96, 5.9, 22.14], [-8.47, 0.02, 22.25], [-8.5, 3.94, 22.26], [-11.05, 1.94, 22.19], [-8.34, 5.93, 22.74], [-6.69, 3.74, 23.16], [-6.62, 0.26, 23.06], [-9.52, 3.64, 24.17], [-9.53, 0.36, 24.07], [-11.11, 5.97, 24.57], [-8.41, 1.82, 25.64], [-0.04, 0.08, 24.83], [-0.08, 3.9, 24.83], [-8.85, 5.87, 24.9], [-6.09, 1.96, 25.26], [-7.16, 4.78, 25.97], [-7.37, 7.26, 25.78], [-6.71, 2.62, 47.31], [-9.52, 7.84, 48.43], [-7.19, 3.78, 48.36], [-7.25, 1.15, 47.42], [-9.62, 4.52, 47.61], [-7.63, 6.3, 47.26], [-11.02, 4.25, 47.0], [-5.16, 2.7, 47.03], [-8.43, 7.82, 47.36], [-3.59, 5.69, 47.44], [-8.01, 4.79, 47.39], [-0.55, 5.48, 46.7], [-0.06, 2.75, 46.83], [-2.59, 2.38, 46.4], [-0.93, 0.23, 46.37], [-4.06, 2.8, 45.82], [-8.89, 0.1, 45.79], [-3.8, 5.79, 45.91], [-1.16, 1.77, 46.01], [-7.66, 3.7, 46.05], [-0.99, 6.68, 45.62], [-4.09, 4.29, 45.21], [-2.44, 6.34, 45.07], [-4.94, 6.85, 45.36], [-4.47, 1.65, 44.78], [-8.31, 0.56, 44.38], [-0.76, 1.97, 44.47], [-8.18, 3.62, 44.39], [-11.25, 6.55, 44.44], [-5.13, 0.22, 44.36], [-8.76, 2.14, 44.17], [-6.72, 0.5, 44.19], [-9.3, 4.8, 44.22], [-9.0, 7.4, 43.33], [-6.88, 3.88, 43.52], [-10.02, 6.14, 43.49], [-1.21, 2.02, 42.92], [-4.46, 7.76, 42.95], [-2.08, 3.38, 42.77], [-1.99, 0.66, 42.51], [-4.55, 4.06, 42.32], [-2.69, 5.95, 42.14], [-6.13, 3.92, 42.08], [-11.24, 2.15, 42.03], [-3.15, 7.51, 42.05], [-10.56, 5.83, 42.01], [-3.02, 4.37, 41.9], [-6.65, 5.28, 41.35], [-6.4, 2.54, 41.26], [-8.92, 1.98, 40.89], [-7.15, 7.87, 40.74], [-10.47, 2.37, 40.64], [-3.58, 7.89, 40.54], [-10.32, 5.51, 40.45], [-7.42, 1.57, 40.45], [-2.8, 3.98, 40.35], [-7.27, 6.31, 40.27], [-10.59, 3.93, 40.17], [-8.82, 5.91, 40.03], [-11.32, 6.49, 39.64], [-11.08, 1.34, 39.55], [-3.35, 0.42, 39.0], [-7.19, 1.87, 38.89], [-3.23, 3.57, 38.86], [-6.5, 6.11, 38.88], [-0.24, 7.87, 38.82], [-3.68, 2.0, 38.79], [-1.82, 0.13, 38.58], [-4.4, 4.59, 38.38], [-4.3, 7.32, 38.12], [-1.93, 3.8, 37.94], [-5.17, 5.96, 37.98], [-7.65, 2.02, 37.36], [-10.9, 7.76, 37.38], [-8.52, 3.38, 37.21], [-8.43, 0.66, 36.94], [-10.99, 4.06, 36.76], [-9.13, 5.95, 36.58], [-1.2, 3.92, 36.51], [-6.32, 2.15, 36.46], [-9.59, 7.51, 36.48], [-5.64, 5.83, 36.45], [-9.46, 4.37, 36.34], [-1.72, 5.28, 35.79], [-1.47, 2.54, 35.69], [-3.99, 1.98, 35.32], [-2.23, 7.87, 35.18], [-5.54, 2.37, 35.07], [-10.02, 7.89, 34.98], [-5.4, 5.51, 34.89], [-2.49, 1.57, 34.89], [-9.24, 3.98, 34.79], [-2.34, 6.31, 34.71], [-5.67, 3.93, 34.61], [-3.89, 5.91, 34.46], [-6.4, 6.49, 34.07], [-6.15, 1.34, 33.98], [-9.79, 0.42, 33.44], [-2.26, 1.87, 33.33], [-9.67, 3.57, 33.29], [-1.57, 6.11, 33.31], [-6.68, 7.87, 33.26], [-10.12, 2.0, 33.23], [-8.26, 0.13, 33.02], [-10.84, 4.59, 32.82], [-10.74, 7.32, 32.56], [-8.37, 3.8, 32.38], [-0.25, 5.96, 32.41], [-2.8, 2.03, 31.82], [-5.95, 7.72, 31.85], [-3.82, 3.3, 31.8], [-3.46, 0.6, 31.43], [-6.16, 4.26, 31.05], [-4.13, 5.9, 31.11], [-7.76, 4.04, 30.9], [-1.59, 2.32, 30.78], [-4.61, 7.45, 31.0], [-0.75, 5.82, 30.9], [-4.57, 4.36, 30.82], [-8.46, 5.42, 30.34], [-7.98, 2.73, 29.98], [-10.48, 2.28, 29.92], [-8.89, 0.17, 29.81], [-0.64, 2.53, 29.5], [-5.04, 7.8, 29.49], [-0.61, 5.63, 29.32], [-9.07, 1.73, 29.26], [-4.11, 3.9, 29.32], [-8.98, 6.52, 29.27], [-0.84, 4.06, 28.95], [-10.51, 6.14, 28.84], [-1.71, 6.64, 28.63], [-0.98, 1.39, 28.37], [-4.89, 0.62, 28.08], [-9.03, 1.79, 27.68], [-5.05, 3.74, 28.0], [-8.15, 6.4, 27.9], [-1.8, 0.14, 27.78], [-5.52, 2.13, 28.05], [-3.32, 0.79, 27.63], [-6.04, 5.03, 28.12], [-5.4, 7.32, 27.04], [-4.32, 3.89, 26.54], [-6.82, 6.09, 27.02]], "relaxed_positions_A": [[-3.83, 3.87, 7.57], [-3.83, 0.08, 7.57], [-6.02, 5.91, 7.78], [-2.75, 1.97, 8.32], [-5.54, 7.81, 8.51], [-5.54, 4.02, 8.51], [-2.71, 5.92, 8.05], [-0.37, 1.97, 8.58], [-1.68, 4.3, 9.5], [-1.68, 7.53, 9.5], [-4.67, 4.28, 10.31], [-4.67, 7.54, 10.31], [-3.12, 1.97, 10.59], [-0.35, 5.91, 11.2], [-2.85, 7.88, 11.18], [-2.85, 3.94, 11.18], [-5.42, 1.97, 11.28], [-2.63, 5.91, 11.76], [-1.18, 3.5, 12.31], [-1.18, 0.44, 12.31], [-3.98, 3.52, 12.88], [-3.98, 0.43, 12.88], [-5.47, 5.91, 13.39], [-2.54, 1.97, 13.89], [-5.68, 0.0, 13.96], [-5.68, 3.94, 13.96], [-3.15, 5.91, 14.04], [-0.22, 1.97, 14.53], [-1.7, 4.37, 15.05], [-1.7, 7.46, 15.05], [-4.54, 4.37, 15.63], [-4.54, 7.46, 15.63], [-3.06, 1.97, 16.15], [-0.31, 5.91, 16.64], [-2.84, 0.0, 16.72], [-2.84, 3.94, 16.72], [-5.38, 1.97, 16.8], [-2.62, 5.91, 17.29], [-1.14, 3.52, 17.8], [-1.14, 0.43, 17.8], [-3.98, 3.52, 18.39], [-3.98, 0.43, 18.39], [-5.47, 5.91, 18.9], [-2.54, 1.97, 19.4], [-5.68, 0.0, 19.47], [-5.68, 3.94, 19.47], [-3.15, 5.91, 19.55], [-0.22, 1.97, 20.04], [-1.7, 4.37, 20.56], [-1.7, 7.46, 20.56], [-4.5, 4.35, 21.13], [-4.5, 7.44, 21.14], [-3.05, 1.94, 21.67], [-0.32, 5.92, 22.1], [-2.85, 7.88, 22.29], [-2.81, 3.93, 22.24], [-5.35, 2.04, 22.28], [-2.58, 5.9, 22.87], [-0.95, 3.63, 23.05], [-1.02, 0.29, 23.14], [-3.92, 3.43, 23.88], [-3.8, 0.42, 24.15], [-5.17, 5.91, 24.43], [-2.78, 2.27, 25.58], [-5.7, 7.88, 24.83], [-5.65, 3.94, 24.89], [-2.98, 5.87, 25.21], [-0.19, 1.96, 25.4], [-1.66, 4.23, 25.88], [-1.49, 7.63, 26.23], [-9.51, 3.87, 7.57], [-9.51, 0.08, 7.57], [-0.34, 5.91, 7.78], [-8.43, 1.97, 8.32], [-11.22, 7.81, 8.51], [-11.22, 4.02, 8.51], [-8.4, 5.92, 8.05], [-6.05, 1.97, 8.58], [-7.37, 4.3, 9.5], [-7.36, 7.53, 9.5], [-10.36, 4.28, 10.31], [-10.36, 7.54, 10.31], [-8.8, 1.97, 10.59], [-6.03, 5.91, 11.2], [-8.54, 7.88, 11.18], [-8.54, 3.94, 11.18], [-11.1, 1.97, 11.28], [-8.31, 5.91, 11.76], [-6.86, 3.5, 12.31], [-6.86, 0.44, 12.31], [-9.67, 3.52, 12.88], [-9.67, 0.43, 12.88], [-11.15, 5.91, 13.39], [-8.22, 1.97, 13.89], [0.0, 0.0, 13.96], [0.0, 3.94, 13.96], [-8.83, 5.91, 14.04], [-5.9, 1.97, 14.53], [-7.38, 4.37, 15.05], [-7.38, 7.46, 15.05], [-10.22, 4.37, 15.63], [-10.22, 7.46, 15.63], [-8.74, 1.97, 16.15], [-5.99, 5.91, 16.64], [-8.52, 0.0, 16.72], [-8.52, 3.94, 16.72], [-11.06, 1.97, 16.8], [-8.31, 5.91, 17.29], [-6.82, 3.52, 17.8], [-6.82, 0.43, 17.8], [-9.67, 3.52, 18.39], [-9.67, 0.43, 18.39], [-11.15, 5.91, 18.9], [-8.22, 1.97, 19.4], [0.0, 0.0, 19.47], [0.0, 3.94, 19.47], [-8.83, 5.91, 19.55], [-5.9, 1.97, 20.04], [-7.38, 4.37, 20.56], [-7.38, 7.46, 20.56], [-10.19, 4.35, 21.15], [-10.2, 7.51, 21.16], [-8.74, 1.98, 21.72], [-5.97, 5.9, 22.13], [-8.47, 0.02, 22.25], [-8.5, 3.94, 22.26], [-11.05, 1.93, 22.2], [-8.34, 5.93, 22.74], [-6.69, 3.73, 23.16], [-6.62, 0.25, 23.05], [-9.53, 3.64, 24.15], [-9.54, 0.37, 24.06], [-11.1, 5.98, 24.57], [-8.4, 1.81, 25.66], [-0.05, 0.08, 24.84], [-0.09, 3.9, 24.83], [-8.85, 5.87, 24.89], [-6.09, 1.96, 25.25], [-7.17, 4.77, 25.97], [-7.38, 7.26, 25.77], [-6.71, 2.62, 47.31], [-9.52, 7.84, 48.43], [-7.19, 3.77, 48.36], [-7.26, 1.15, 47.42], [-9.62, 4.52, 47.61], [-7.63, 6.3, 47.25], [-11.03, 4.25, 47.0], [-5.16, 2.69, 47.02], [-8.44, 7.81, 47.36], [-3.59, 5.69, 47.44], [-8.01, 4.78, 47.39], [-0.56, 5.47, 46.7], [-0.07, 2.75, 46.82], [-2.59, 2.37, 46.4], [-0.93, 0.22, 46.37], [-4.06, 2.8, 45.82], [-8.9, 0.09, 45.79], [-3.8, 5.79, 45.91], [-1.16, 1.77, 46.01], [-7.66, 3.69, 46.05], [-0.99, 6.67, 45.62], [-4.1, 4.28, 45.21], [-2.44, 6.33, 45.07], [-4.95, 6.85, 45.36], [-4.47, 1.64, 44.78], [-8.32, 0.55, 44.37], [-0.77, 1.96, 44.46], [-8.18, 3.62, 44.39], [-11.26, 6.54, 44.44], [-5.14, 0.21, 44.36], [-8.76, 2.13, 44.17], [-6.73, 0.5, 44.19], [-9.3, 4.8, 44.22], [-9.01, 7.4, 43.32], [-6.88, 3.87, 43.51], [-10.02, 6.14, 43.49], [-1.21, 2.01, 42.92], [-4.46, 7.75, 42.95], [-2.08, 3.38, 42.77], [-1.99, 0.65, 42.5], [-4.55, 4.06, 42.32], [-2.7, 5.94, 42.14], [-6.13, 3.92, 42.08], [-11.25, 2.15, 42.02], [-3.15, 7.51, 42.04], [-10.57, 5.83, 42.01], [-3.03, 4.37, 41.9], [-6.65, 5.27, 41.35], [-6.4, 2.53, 41.25], [-8.92, 1.98, 40.88], [-7.16, 7.87, 40.74], [-10.47, 2.36, 40.63], [-3.58, 7.88, 40.54], [-10.33, 5.51, 40.45], [-7.42, 1.57, 40.45], [-2.8, 3.98, 40.35], [-7.27, 6.31, 40.27], [-10.6, 3.92, 40.17], [-8.82, 5.9, 40.02], [-11.33, 6.49, 39.63], [-11.08, 1.33, 39.54], [-3.35, 0.41, 39.0], [-7.19, 1.87, 38.89], [-3.23, 3.57, 38.85], [-6.5, 6.11, 38.87], [-0.24, 7.86, 38.82], [-3.69, 2.0, 38.79], [-1.83, 0.12, 38.58], [-4.4, 4.58, 38.38], [-4.3, 7.32, 38.12], [-1.93, 3.79, 37.94], [-5.18, 5.96, 37.97], [-7.65, 2.01, 37.36], [-10.9, 7.75, 37.38], [-8.52, 3.38, 37.21], [-8.43, 0.65, 36.94], [-10.99, 4.06, 36.76], [-9.13, 5.94, 36.58], [-1.21, 3.92, 36.51], [-6.32, 2.15, 36.46], [-9.59, 7.51, 36.48], [-5.64, 5.83, 36.44], [-9.47, 4.37, 36.34], [-1.72, 5.27, 35.79], [-1.47, 2.53, 35.69], [-4.0, 1.98, 35.32], [-2.23, 7.87, 35.18], [-5.54, 2.36, 35.07], [-10.02, 7.88, 34.97], [-5.4, 5.51, 34.89], [-2.49, 1.57, 34.89], [-9.24, 3.98, 34.79], [-2.35, 6.31, 34.71], [-5.67, 3.92, 34.6], [-3.89, 5.9, 34.46], [-6.4, 6.49, 34.07], [-6.15, 1.33, 33.98], [-9.79, 0.41, 33.43], [-2.27, 1.87, 33.32], [-9.67, 3.57, 33.29], [-1.57, 6.11, 33.31], [-6.68, 7.86, 33.25], [-10.13, 2.0, 33.22], [-8.26, 0.12, 33.02], [-10.84, 4.58, 32.82], [-10.74, 7.32, 32.56], [-8.37, 3.79, 32.38], [-0.25, 5.96, 32.41], [-2.8, 2.03, 31.81], [-5.94, 7.72, 31.84], [-3.83, 3.29, 31.8], [-3.45, 0.6, 31.41], [-6.16, 4.26, 31.04], [-4.12, 5.9, 31.11], [-7.76, 4.04, 30.9], [-1.59, 2.32, 30.78], [-4.61, 7.45, 31.0], [-0.75, 5.81, 30.9], [-4.57, 4.36, 30.82], [-8.46, 5.41, 30.34], [-7.98, 2.73, 29.97], [-10.48, 2.28, 29.93], [-8.88, 0.17, 29.82], [-0.63, 2.54, 29.5], [-5.05, 7.79, 29.48], [-0.6, 5.63, 29.32], [-9.07, 1.73, 29.27], [-4.11, 3.91, 29.32], [-8.97, 6.53, 29.28], [-0.83, 4.06, 28.94], [-10.51, 6.15, 28.83], [-1.71, 6.64, 28.63], [-0.98, 1.4, 28.37], [-4.89, 0.62, 28.08], [-9.04, 1.79, 27.69], [-5.04, 3.74, 28.0], [-8.14, 6.4, 27.91], [-1.8, 0.14, 27.79], [-5.52, 2.13, 28.05], [-3.32, 0.78, 27.64], [-6.03, 5.03, 28.11], [-5.4, 7.33, 27.02], [-4.32, 3.89, 26.54], [-6.82, 6.08, 27.02]], "largest_force_eV_per_A": 0.046}, "notes_on_the_results": {"warnings": ["The slab of CaSnO₃ carries a field, by which its levels are put 0.12 eV lower at the interface than in its middle. The values are less sure for that.", "The slab of SiO₂ carries a field, by which its levels are put 0.27 eV higher at the interface than in its middle. The values are less sure for that.", "Alone, the slab of SiO₂ has states deep in its gap, as a face that isn't fully reconstructed does. Its bare levels, the dipole and the work may therefore be far from a real surface's, and so may the line-up where the crystals hardly bond.", "Alone, the slab of SiO₂ has rearranged, moving an atom of O by 3.0 Å. Its bare levels are that slab's, and the work is measured against it.", "The joined cell is the search's own, and wasn't started again from the lower bare film, so it may not be the lowest. A lower one would have a higher work, and could have another line-up and dipole.", "The comparison with measurements had each search's own bare slabs and joined cell, so it doesn't test a work that is found this way."]}, "run_times": ["structure search with the learned potential PET-MAD and D3 (284 atoms): 1,114 s on 16 vCPUs (AMD EPYC).", "r²SCAN+rVV10 potentials and edges of a bulk crystal in our DFT code, 2 runs (20 to 36 atoms): 6 to 17 s each on 16 vCPUs (AMD EPYC, Intel Xeon).", "HSE06 band edges of a bulk crystal in our DFT code, 2 runs (20 to 36 atoms): 8 to 9 s each on 60 vCPUs (AMD EPYC).", "r²SCAN+rVV10 relaxation of a slab in our DFT code, 3 runs (140 to 284 atoms): 88 to 397 s each on 16 vCPUs (AMD EPYC, Intel Xeon).", "r²SCAN+rVV10 single point of a slab in our DFT code, 3 runs (140 to 284 atoms): 83 to 621 s each on 16 vCPUs (AMD EPYC, Intel Xeon).", "r²SCAN+rVV10 relaxation of the film that starts from the table's slab in our DFT code (144 atoms): 211 s on 16 vCPUs (Intel Xeon).", "r²SCAN+rVV10 single point of the film that starts from the table's slab in our DFT code (144 atoms): 278 s on 16 vCPUs (Intel Xeon).", "HSE06 band edges of CaSnO₃, at listed points and over the zone, in our DFT code (20 atoms): 18 s on 16 vCPUs (Intel Xeon).", "HSE06 band edges of SiO₂, at listed points and over the zone, in our DFT code (36 atoms): 16 s on 16 vCPUs (AMD EPYC)."]}